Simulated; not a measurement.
{"formula": "Zr2O(AsO4)2", "space_group": "Cmce", "property": "phonon spectrum", "method": {"name": "harmonic phonons by finite displacements in r²SCAN", "program": "The DFT code for the forces and phonopy 4.13 for the interpolation, with our own scripts for the force constants and sums", "known_error": "In our tests of r²SCAN on insulators without moments, the highest optical frequency at Γ, without any longitudinal shift, was typically 1.3% from the measured one (91 crystals) and the entropy at 298 K 1.2% (62), with nine in ten within about 6 and 4%, but one soft polar mode was 30% too low."}, "notes": ["The force constants are from frozen waves at 6 distinct wavevectors, on a superlattice that is at least 11 Å across.", "The LO–TO splitting is from Born charges and ε∞ found by perturbation theory with r²SCAN.", "The optical frequencies at Γ are without the shift of the longitudinal modes.", "The sums over the modes are given whether or not the crystal survives to each temperature, and leave out anharmonicity and thermal expansion.", "An instability between the calculated wavevectors could be missed, as could a weak one to a uniform strain.", "The Debye temperature is that of a Debye spectrum with the same mean frequency, and can lie far from the usual one, which rests on the sound waves.", "The dispersion's lines are in the reciprocal axes of the conventional cell, and run from Γ up to the wave that doubles the primitive cell. A point with * is interpolated, which is least sure for the lowest branches, and can make a real mode imaginary. At ζ = 0 the longitudinal modes have their shift for that direction.", "Wavevectors q are in the reciprocal axes of the conventional cell. After ≡ comes the shortest equivalent one.", "The remaining notes are on the crystal's structure and ground state.", "The gap in r²SCAN is typically 20 to 30% too narrow, by our tests."], "values": {"has_imaginary_modes": false, "highest_frequency_cm-1": 1050, "optical_frequencies_at_gamma_cm-1": [35, 42, 66, 81, 113, 115, 118, 123, 142, 143, 146, 149, 150, 155, 166, 174, 180, 192, 194, 203, 206, 211, 212, 217, 223, 239, 242, 254, 263, 267, 272, 275, 282, 288, 289, 294, 298, 312, 319, 324, 339, 351, 358, 364, 369, 371, 380, 402, 402, 405, 407, 416, 441, 491, 507, 515, 515, 703, 728, 729, 764, 798, 798, 844, 848, 885, 885, 888, 895, 939, 941, 956, 968, 975, 1047], "highest_longitudinal_frequency_at_gamma_cm-1": 1050, "frequencies_at_zone_boundary_cm-1": {"q = (0, 0, 1/2)": [34, 34, 42, 42, 54, 54, 98, 98, 116, 116, 125, 125, 138, 138, 163, 163, 166, 166, 177, 177, 190, 190, 200, 200, 216, 216, 219, 219, 228, 228, 255, 255, 278, 278, 288, 288, 297, 297, 309, 309, 329, 329, 332, 332, 356, 356, 364, 364, 388, 388, 392, 392, 410, 410, 433, 433, 509, 509, 515, 515, 729, 729, 767, 767, 798, 798, 848, 848, 885, 885, 892, 892, 942, 942, 968, 968, 1049, 1049], "q = (1, 0, 0) ≡ (0, 1, 0)": [57, 70, 96, 96, 103, 109, 111, 119, 124, 129, 129, 144, 148, 157, 170, 173, 177, 178, 180, 194, 195, 197, 199, 200, 202, 220, 222, 224, 228, 234, 246, 249, 253, 259, 259, 265, 286, 287, 290, 291, 298, 314, 316, 318, 350, 353, 360, 372, 375, 377, 408, 413, 421, 429, 435, 450, 499, 512, 521, 545, 704, 707, 729, 730, 800, 801, 852, 883, 891, 892, 893, 917, 940, 943, 957, 966, 1023, 1031], "q = (1, 0, 1/2) ≡ (0, 1, 1/2)": [76, 76, 92, 92, 104, 104, 115, 115, 133, 133, 139, 139, 147, 147, 159, 159, 178, 178, 187, 187, 199, 199, 205, 205, 209, 209, 223, 223, 224, 224, 253, 253, 259, 259, 262, 262, 288, 288, 289, 289, 301, 301, 317, 317, 352, 352, 362, 362, 390, 390, 400, 400, 430, 430, 441, 441, 504, 504, 534, 534, 705, 705, 730, 730, 801, 801, 862, 862, 891, 891, 911, 911, 944, 944, 958, 958, 1028, 1028], "q = (1/2, 1/2, 1/2)": [77, 77, 91, 91, 112, 112, 116, 116, 128, 128, 153, 153, 159, 159, 166, 166, 168, 168, 185, 185, 191, 191, 200, 200, 208, 208, 220, 220, 250, 250, 256, 256, 259, 259, 274, 274, 274, 274, 293, 293, 296, 296, 337, 337, 364, 364, 374, 374, 390, 390, 400, 400, 416, 416, 424, 424, 511, 511, 526, 526, 701, 701, 787, 787, 815, 815, 867, 867, 874, 874, 921, 921, 938, 938, 982, 982, 991, 991], "q = (1/2, 1/2, 0)": [82, 82, 98, 98, 104, 104, 110, 110, 134, 134, 154, 154, 155, 155, 160, 160, 171, 171, 177, 177, 198, 198, 203, 203, 213, 213, 220, 220, 243, 243, 254, 254, 267, 267, 269, 269, 277, 277, 294, 294, 298, 298, 338, 338, 349, 349, 382, 382, 390, 390, 404, 404, 415, 415, 423, 423, 512, 512, 526, 526, 700, 700, 785, 785, 818, 818, 867, 867, 874, 874, 921, 921, 942, 942, 971, 971, 997, 997]}, "dispersion_cm-1": {"(ζ, 0, 0)": {"ζ = 0": [0, 0, 0, 35, 42, 66, 81, 113, 115, 118, 123, 142, 143, 146, 149, 150, 155, 166, 174, 180, 193, 194, 203, 211, 212, 217, 223, 239, 242, 254, 263, 267, 272, 275, 282, 283, 289, 289, 294, 297, 312, 319, 330, 339, 351, 358, 364, 369, 371, 402, 402, 405, 407, 416, 434, 441, 491, 507, 515, 515, 703, 729, 764, 798, 798, 844, 848, 855, 885, 885, 888, 895, 939, 941, 956, 968, 975, 1047], "ζ = 1/2*": [82, 84, 92, 95, 112, 117, 118, 129, 129, 138, 138, 152, 155, 155, 161, 162, 165, 166, 172, 183, 196, 202, 203, 203, 212, 224, 236, 239, 240, 247, 256, 258, 259, 267, 270, 271, 273, 279, 282, 294, 298, 309, 317, 324, 349, 358, 363, 376, 378, 383, 401, 409, 412, 425, 426, 451, 510, 517, 519, 530, 692, 711, 788, 789, 793, 846, 867, 870, 881, 888, 891, 896, 936, 938, 958, 989, 995, 1000], "ζ = 1": [57, 70, 96, 96, 103, 109, 111, 119, 124, 129, 129, 144, 148, 157, 170, 173, 177, 178, 180, 194, 195, 197, 199, 200, 202, 220, 222, 224, 228, 234, 246, 249, 253, 259, 259, 265, 286, 287, 290, 291, 298, 314, 316, 318, 350, 353, 360, 372, 375, 377, 408, 413, 421, 429, 435, 450, 499, 512, 521, 545, 704, 707, 729, 730, 800, 801, 852, 883, 891, 892, 893, 917, 940, 943, 957, 966, 1023, 1031]}, "(0, ζ, 0)": {"ζ = 0": [0, 0, 0, 35, 42, 66, 81, 113, 115, 118, 123, 142, 143, 146, 149, 153, 155, 166, 174, 182, 192, 194, 203, 206, 211, 212, 217, 224, 242, 254, 262, 263, 272, 275, 282, 288, 289, 294, 297, 312, 315, 319, 324, 339, 352, 358, 364, 369, 371, 380, 402, 405, 407, 408, 416, 441, 491, 507, 515, 568, 703, 728, 729, 798, 798, 818, 844, 859, 885, 885, 895, 939, 941, 956, 967, 968, 1019, 1047], "ζ = 1/2*": [42, 42, 79, 92, 94, 97, 106, 118, 123, 130, 134, 136, 136, 148, 156, 161, 162, 166, 167, 189, 195, 196, 199, 200, 203, 207, 212, 216, 225, 236, 243, 257, 264, 266, 277, 284, 285, 292, 292, 293, 321, 322, 331, 338, 346, 351, 365, 376, 376, 377, 394, 411, 416, 417, 431, 445, 492, 508, 520, 549, 713, 729, 730, 747, 799, 800, 854, 858, 888, 893, 919, 924, 930, 950, 967, 968, 1023, 1040], "ζ = 1": [57, 70, 96, 96, 103, 109, 111, 119, 124, 129, 129, 144, 148, 157, 170, 173, 177, 178, 180, 194, 195, 197, 199, 200, 202, 220, 222, 224, 228, 234, 246, 249, 253, 259, 259, 265, 286, 287, 290, 291, 298, 314, 316, 318, 350, 353, 360, 372, 375, 377, 408, 413, 421, 429, 435, 450, 499, 512, 521, 545, 704, 707, 729, 730, 800, 801, 852, 883, 891, 892, 893, 917, 940, 943, 957, 966, 1023, 1031]}, "(0, 0, ζ)": {"ζ = 0": [0, 0, 0, 35, 42, 66, 81, 113, 115, 118, 123, 143, 146, 148, 149, 150, 155, 166, 174, 180, 192, 194, 203, 206, 212, 217, 217, 223, 239, 242, 254, 267, 272, 275, 282, 288, 289, 294, 297, 312, 319, 324, 339, 339, 351, 359, 364, 369, 380, 396, 402, 402, 405, 407, 416, 441, 507, 511, 515, 515, 728, 729, 764, 770, 798, 798, 848, 848, 885, 885, 888, 895, 939, 949, 956, 975, 1047, 1050], "ζ = 1/4*": [22, 22, 36, 44, 52, 59, 72, 114, 114, 118, 127, 133, 140, 150, 153, 154, 163, 163, 176, 181, 182, 198, 202, 210, 211, 216, 217, 219, 234, 238, 251, 257, 276, 282, 286, 292, 293, 295, 298, 316, 316, 327, 337, 337, 352, 359, 363, 368, 382, 393, 396, 398, 407, 408, 424, 439, 507, 510, 515, 515, 728, 729, 765, 769, 798, 798, 848, 848, 885, 885, 889, 894, 939, 946, 961, 973, 1048, 1050], "ζ = 1/2": [34, 34, 42, 42, 54, 54, 98, 98, 116, 116, 125, 125, 138, 138, 163, 163, 166, 166, 177, 177, 190, 190, 200, 200, 216, 216, 219, 219, 228, 228, 255, 255, 278, 278, 288, 288, 297, 297, 309, 309, 329, 329, 332, 332, 356, 356, 364, 364, 388, 388, 392, 392, 410, 410, 433, 433, 509, 509, 515, 515, 729, 729, 767, 767, 798, 798, 848, 848, 885, 885, 892, 892, 942, 942, 968, 968, 1049, 1049]}}, "density_of_states": {"bin_width_cm-1": 100, "percent_of_modes": [6, 23, 23, 14, 7, 5, 1, 5, 8, 8, 2]}, "mean_frequency_cm-1": 401, "mean_frequency_by_element_cm-1": {"Zr": 230, "As": 347, "O": 451}, "debye_temperature_of_the_mean_frequency_K": 769, "widest_gap_cm-1": 121, "branch_groups": [{"branches": 56, "range_cm-1": [0, 453], "kinetic_energy_percent": {"O": 62, "Zr": 21, "As": 17}}, {"branches": 4, "range_cm-1": [491, 568], "kinetic_energy_percent": {"O": 78, "As": 19}}, {"branches": 18, "range_cm-1": [689, 1050], "kinetic_energy_percent": {"O": 89}}], "zero_point_energy_meV_per_atom": 74.5, "vibrational_free_energy_meV_per_atom": {"50 K": 74, "100 K": 73, "200 K": 64, "298 K": 47, "600 K": -37, "1000 K": -203}, "vibrational_entropy_J_per_K_mol_atoms": {"50 K": 1.1, "100 K": 4.8, "200 K": 12.7, "298 K": 19.2, "600 K": 33.6, "1000 K": 45.6}, "isochoric_heat_capacity_J_per_K_mol_atoms": {"50 K": 2.8, "100 K": 8.1, "200 K": 14.7, "298 K": 18.2, "600 K": 22.5, "1000 K": 24.0}, "isochoric_specific_heat_at_298_K_J_per_g_K": 0.496, "mean_on_site_force_constant_N_per_m": {"Zr": 359, "As": 811, "O": 276}, "rms_displacement_along_one_axis_at_298_K_Å": {"Zr": 0.063, "As": 0.062, "O": 0.106}, "rms_displacement_along_one_axis_at_0_K_Å": {"Zr": 0.033, "As": 0.033, "O": 0.063}, "rms_displacement_by_axis_at_298_K_Å": {"Zr": {"a": 0.065, "b": 0.058, "c": 0.065}, "As": {"a": 0.069, "b": 0.059, "c": 0.058}, "O": {"a": 0.115, "b": 0.103, "c": 0.098}}}, "structure": {"cell": {"a": 6.774, "b": 8.989, "c": 12.305}, "sites": [["Zr", "8f", 0, 0.2017, 0.0574], ["As", "8f", 0, 0.1012, 0.3503], ["O", "4a", 0, 0, 0], ["O", "8f", 0, 0.0777, 0.6198], ["O", "8f", 0, 0.1259, 0.2173], ["O", "16g", 0.1808, 0.1968, 0.4174]], "relaxed_in": "r²SCAN", "starting_structure": "a guess, made by putting other elements into another crystal's structure, and relaxing or resizing it with learned potentials"}, "ground_state": {"method": "r²SCAN", "program": "dft", "energy_above_hull_meV_per_atom": 8, "magnetic_order": "none"}, "notes_on_the_results": {"notes": ["The zone's boundary is listed only where a wave doubles the cell. The softest mode there has 58% of its kinetic energy on O, 28% on As and 13% on Zr, and moves the atoms mostly along a. O moves furthest.", "The remaining notes are on the crystal's structure and ground state.", "The crystal lies 8 meV per atom above another structure of this formula, one built by analogy with a form of Zr₂P₂O₉, in space group C2/m."]}, "run_times": {"this_property": ["r²SCAN single point (26 atoms, 32 k-points): 21 s on 4 vCPUs (AMD EPYC).", "r²SCAN single point, 105 runs: from 8 s (26 atoms, 32 k-points) to 39 s (52 atoms, 16 k-points) on 16 vCPUs, summing to 29 min.", "r²SCAN DFPT permittivity and Born charges with their ground state (26 atoms, 32 k-points, further k-points of its own for the field's response): 24 s on 16 vCPUs (AMD EPYC).", "phonopy, phonon spectrum and thermal properties from given force constants (26 atoms): 12 s on 4 vCPUs (Intel Xeon).", "phonopy, phonon density of states from given force constants (26 atoms): 3 s on 4 vCPUs (Intel Xeon).", "phonopy, phonon dispersion from given force constants (26 atoms): 2 s on 4 vCPUs (Intel Xeon).", "Together these used 7.8 vCPU-hours."]}}